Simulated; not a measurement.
{"reaction": "Ru(CH3)Cp(CO)2 + CH3CH2OH → Ru(CH3CH2O)Cp(CO)2 + CH4", "what": "Protolysis in the gas: the CH3CH2O of CH3CH2OH takes the place of CH3 on Ru, and that leaves with its H.", "abbreviations": {"Cp": "cyclopentadienyl, C5H5"}, "about": "One reaction of two uncharged molecules in the gas. The first is a precursor for atomic layer or chemical vapour deposition, a fragment of one or the product of its earlier exchanges, and the other a co-reactant, etchant, by-product or radical that it may meet. Such reactions run where doses overlap, and are only analogues of those on a surface. The reaction was listed by rule, so the same pair may react faster in another way, and its molecules may never have been made. Each is taken as a monomer, though some, such as BH3 and many of Al's, dimerise. Formulas show which atoms are joined, and no multiple bonds.", "method": {"program": "PySCF 2.15.1, in Gaussian basis sets with density fitting. Elements beyond Kr have scalar-relativistic core potentials, and lighter ones no relativity.", "search": "The learned potential OrbMol-v2 searched each molecule's shapes, conformers and spins. It sought the path from random guesses with the bonds half made, and by drawing the free molecules together, and followed each saddle down on both sides. Isomers of one complex are taken to interconvert freely.", "structures": "The lowest few forms of each molecule and the lowest path's saddles were relaxed in ωB97X-D3(BJ), in def2-TZVP with def2-SVP on C and H. So were that path's intermediates, and the reactants' complex and the deepest one where the potential binds them by over 34 kJ/mol, in one whole spin. That functional also gave the harmonic vibrations (by finite differences), the dipoles, the Mayer bond orders and the Hirshfeld charges, whose free atoms are spherical, spin-restricted Hartree–Fock ones.", "energies": "Single points on those structures in def2-TZVPD, with no counterpoise correction. ωB97M-V is the main method, and each molecule has the spin that is lowest in it. Open shells are unrestricted, and so is a singlet saddle, pair's complex or molecule with a partly filled d shell, where ωB97X-D3(BJ) finds that lower. Those states were tested for stability only in that functional, from which the others start. The d⁰ molecules of Cr, Ru and Os were tested too, unless a doubt says otherwise, but are taken as open shells only where all four functionals prefer that by 8 kJ/mol or more, since exact exchange favours it. Other singlet molecules are restricted and untested. r²SCAN has no exact exchange, and usually puts barriers too low. Spin–orbit coupling is left out, but for the levels of free O, OH and halogen atoms, which are from separate first-order PBE0 runs in our DFT code.", "thermal_terms": "Ideal gases at 1 bar, of rigid rotors with unscaled harmonic vibrations, each in one conformer. The entropy of modes under about 100 cm⁻¹ is damped by Grimme's formula. All the methods share these terms.", "rates": "Transition-state theory from the free reactants over each saddle, with Eckart's tunnelling. That is in series with their meeting, as hard spheres 5 Å across, and with the products' parting, by detailed balance with such a meeting (or for a single product, with its falling apart at kT/h). They're forward rates, in the limit of high pressure, with any complex in a steady state. An error of 10 kJ/mol changes one eightfold at 300 °C. The shared entropies' error can be tenfold too, and isn't in the spread."}, "known_errors": ["Against measurements on small molecules, ωB97M-V missed three of our five marks. Its reaction enthalpies are off by 7 kJ/mol on average (8%) in 27 cases with no transition metal, which passed, and by 20 (24%) in 14 with one, which missed. Its 16 rates of abstraction are off threefold on average, which passed. Its 12 other rates are off twentyfold, and their changes between like cases by 106%, which missed. The worst are its only two of transition metals: Ti(NMe2)4 with NH3 is ten million times too slow, for no known reason, and Fe(CO)4 with H2, which changes spin, 20,000 times too fast. Its 20 activation energies are off by 7 kJ/mol (42%), which missed. In that order CCSD(T), which lacks that Ti case, is off by 6%, 16%, elevenfold, eightfold and 21%. Four more cases have no calculated rate. Nearly all the rates are of silanes and germanes, and none is of Mo, W, Ru, Rh or Ir, nor of an exchange between centres, a silylation, an addition to an oxo or a transfer of O.", "In 47 random cases with a rate, most of them small, a separate search from other random starts gave one over ten times higher in 1 (2%), by 300,000 times, and over ten times lower in 2.", "DFT refines only the potential's lowest saddle for a stage, unless that fails. "], "molecules": {"Ru(CH3)Cp(CO)2": {"spin": "singlet", "reacting_bonds": ["Ru–C 2.12 Å, order 0.94"], "charges_e": ["Ru +0.33"], "dipole_D": 3.07, "symmetry_number": 1}, "CH3CH2OH": {"spin": "singlet", "reacting_bonds": ["H–O 0.96 Å, order 0.98"], "dipole_D": 1.66, "symmetry_number": 1}, "Ru(CH3CH2O)Cp(CO)2": {"spin": "singlet", "reacting_bonds": ["Ru–O 2.01 Å, order 0.76"], "charges_e": ["Ru +0.39"], "dipole_D": 3.71, "symmetry_number": 1}, "CH4": {"spin": "singlet", "reacting_bonds": ["H–C 1.10 Å, order 1.00"], "dipole_D": 0.0, "symmetry_number": 12}}, "reaction_enthalpy_at_298_K_kJ_mol": {"ωB97M-V": 4.0, "PW6B95-D3(BJ)": -0.1, "PBE0-D3(BJ)": 7.9, "r²SCAN-D4": -9.2, "range": "17.1 kJ/mol, of values near zero", "signs": "differ"}, "of_which_zero_point_kJ_mol": -6.5, "reaction_entropy_at_298_K_J_mol_K": -32.9, "ωB97M-V_reaction_free_energy_at_1_bar_kJ_mol": {"100 °C": 16.9, "200 °C": 21.2, "300 °C": 25.6, "400 °C": 30.2}, "paths": [{"whole_spin": "singlet", "tries": 316, "path": "The lowest that one search found. A lower one may exist.", "another_search": "Those tries were in two searches, and the other's path is 4.6 powers of ten slower at 300 °C in ωB97M-V.", "stages": [{"saddle_between": "the reactants' complex and an intermediate in which the incoming O or N is bound to a CO's carbon, by descents on the potential, whose saddle is like this one", "imaginary_mode_cm-1": "1349i", "enthalpy_over_the_free_reactants_at_298_K_kJ_mol": {"ωB97M-V": 147.2, "PW6B95-D3(BJ)": 153.9, "PBE0-D3(BJ)": 138.4, "r²SCAN-D4": 138.5, "range": "15.5 kJ/mol, 11% of their mean size", "signs": "agree"}, "of_which_zero_point_kJ_mol": -8.0, "entropy_at_298_K_J_mol_K": -184.9, "parting": ["Ru–C 2.27 Å, order 0.64", "H–O 1.21 Å, order 0.45"], "forming": ["Ru–O 2.80 Å, order 0.00", "H–C 1.45 Å, order 0.41"], "other_bonds_between_the_two": ["C–O 1.57 Å, order 0.55"], "charge_on_the_first_reactants_atoms_e": -0.15, "structure_Å": "Ru 0.00 0.00 0.00; C -1.53 -1.56 -0.61; H -1.97 -1.99 0.31; H -2.22 -0.81 -1.02; H -1.57 -2.37 -1.37; C -1.12 1.88 0.59; H -1.76 2.47 -0.07; C 0.30 2.04 0.77; H 0.93 2.78 0.27; C 0.74 1.10 1.74; H 1.76 0.97 2.10; C -0.41 0.34 2.16; H -0.42 -0.44 2.92; C -1.54 0.83 1.44; H -2.55 0.44 1.51; C 1.44 -1.37 0.15; O 2.43 -1.62 0.74; C 0.48 0.35 -1.77; O 0.78 0.62 -2.84; C 0.39 -4.40 0.66; H 0.66 -5.44 0.88; H -0.68 -4.38 0.39; H 0.53 -3.81 1.57; C 1.25 -3.87 -0.48; H 2.32 -3.89 -0.20; H 1.12 -4.46 -1.40; O 0.94 -2.51 -0.81; H -0.17 -2.03 -0.76"}, {"no_saddle_in_DFT": "The potential has one between an intermediate in which the incoming O or N is bound to a CO's carbon and the products' complex. DFT converged one from it, but its descents didn't reach those minima.", "electronic_energy_of_the_potentials_saddle_over_the_free_reactants_kJ_mol": {"ωB97M-V": 64.2, "PW6B95-D3(BJ)": 57.0, "PBE0-D3(BJ)": 63.1, "r²SCAN-D4": 67.3, "range": "10.3 kJ/mol, 16% of their mean size", "signs": "agree"}}], "lowest_complexes_found": [{"what": "an intermediate in which the incoming O or N is bound to a CO's carbon", "enthalpy_over_the_free_reactants_at_298_K_kJ_mol": {"ωB97M-V": 43.4, "PW6B95-D3(BJ)": 46.2, "PBE0-D3(BJ)": 43.9, "r²SCAN-D4": 48.8, "range": "5.4 kJ/mol, 12% of their mean size", "signs": "agree"}, "entropy_at_298_K_J_mol_K": -158.9, "parting": ["Ru–C 2.58 Å, order 0.25", "H–O 2.95 Å, order 0.00"], "forming": ["Ru–O 2.88 Å, order 0.00", "H–C 1.14 Å, order 0.82"], "other_bonds_between_the_two": ["Ru–H 1.89 Å, order 0.18", "C–O 1.38 Å, order 0.91"], "charge_on_the_first_reactants_atoms_e": 0.02}]}], "rates": {"°C": [100, 200, 300, 400], "log10_rate_constant_cm3_per_molecule_and_s": {"ωB97M-V": [-36.1, -31.9, -29.1, -27.1], "PW6B95-D3(BJ)": [-37.1, -32.7, -29.7, -27.6], "PBE0-D3(BJ)": [-34.9, -31.0, -28.3, -26.4], "r²SCAN-D4": [-34.9, -31.0, -28.3, -26.4], "range": [2.2, 1.7, 1.4, 1.2]}, "ωB97M-V_log10_chance_per_collision": [-26.7, -22.5, -19.7, -17.8], "ωB97M-V_limited_at_300_°C_by": "a saddle", "ωB97M-V_tunnelling_factor_at_the_highest_saddle": [4.3, 2.3, 1.7, 1.5]}, "doubts": ["Some of these results are doubtful; see the notes after them."], "notes_on_the_results": {"doubts": ["A stage of the singlet path has no saddle in DFT, and its rate takes that stage to be no bottleneck."]}, "run_times": ["search over shapes, conformers and spins, with the learned potential OrbMol-v2, 4 runs (5 to 23 atoms): 9 to 288 s each on 4 vCPUs (AMD EPYC, Intel Xeon).", "ωB97X-D3(BJ) relaxations and vibrations, and single points in four functionals, in PySCF (19 atoms): 2,860 s on 8 vCPUs (AMD EPYC).", "ωB97X-D3(BJ) relaxations and vibrations, and single points in four functionals, in PySCF, 2 runs (5 to 9 atoms): 15 to 112 s each on 4 vCPUs (AMD EPYC, Intel Xeon).", "ωB97X-D3(BJ) relaxations and vibrations, and single points in four functionals, in PySCF (23 atoms): 4,235 s on 16 vCPUs (AMD EPYC).", "search for a reaction's path, with the learned potential OrbMol-v2, 3 runs (28 atoms): 1,315 to 2,649 s each on 16 vCPUs (AMD EPYC).", "ωB97X-D3(BJ) saddle search and vibrations, and single points in four functionals, in PySCF, 3 runs (28 atoms): 3,565 to 9,029 s each on 16 vCPUs (AMD EPYC).", "ωB97X-D3(BJ) relaxation of a complex, its vibrations, and single points in four functionals, in PySCF (28 atoms): 4,557 s on 16 vCPUs (AMD EPYC)."]}